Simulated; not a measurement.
{"formula": "ZnS2O7", "space_group": "P-1", "property": "lattice thermal conductivity", "of": {"temperature_K": 300}, "method": {"name": "the phonons' Boltzmann equation with three-phonon, four-phonon and isotope scattering, and wave-like tunnelling between branches, on forces from r²SCAN", "program": "The DFT code, and phono3py 4.13, with our own scripts for the force constants, the four-phonon rates and the isotopes' scattering", "known_error": "In our test of r²SCAN near 300 K on 44 crystals that are bonded in three dimensions, it lay typically 13% above single crystals' measured values and 50% above polycrystals', and one in ten was off by a factor of 2. Our first tests had four-phonon rates from the quartic constants alone. With this record's method, on r²SCAN's or r²SCAN+rVV10's forces from the DFT code, 68 crystals' conductivities near 300 K lay a median of 12% above their measured values, and missed them by a factor of 1.3 on average. Most of those have no molecular ion."}, "notes": ["The crystal is taken as perfectly ordered, and any mixing of its elements on one kind of site, as in a solid solution, would usually lower the conductivity, and greatly if their masses differ widely.", "The conductivity is a mean over directions, for the perfect lattice as it is at 0 K, whether or not that survives to this temperature.", "The force constants were fitted to the forces in 142 randomly displaced supercells, with Born charges found by perturbation theory with r²SCAN.", "The strongest bonds set the cubic forces' share, which says little of a loosely held atom.", "The carriers' medians are weighted by the heat that each mode carries, and that of the free path needn't be the product of the other two. These medians follow whichever modes still carry the heat, so more scattering can raise them.", "Branches are counted from the lowest at each wavevector.", "The phonons' mesh has 315 wavevectors, and a listed mode's share of the heat is that of all its equivalent wavevectors together. The modes nearest Γ also stand for the longer waves that the mesh misses, so their shares, and those of the lowest frequencies, depend on the mesh.", "Tunnelling between branches is in the conductivity, and is left out of the shares of the heat and of the medians.", "An element's sites are numbered in the order in which the structure lists them.", "Wavevectors q are in the reciprocal axes of the conventional cell.", "The remaining notes are on the crystal's structure and ground state.", "The gap in r²SCAN is typically 20 to 30% too narrow, by our tests."], "values": {"conductivity_W_per_m_K": 2.0, "conductivity_by_axis_W_per_m_K": {"a": 2.4, "b": 2.1, "c": 1.6}, "principal_conductivities_W_per_m_K": [1.5, 1.7, 2.6], "isotopically_pure_conductivity_W_per_m_K": 2.0, "conductivity_in_100_nm_grains_W_per_m_K": 1.7, "conductivity_by_axis_within_one_100_nm_grain_W_per_m_K": {"a": 2.0, "b": 1.8, "c": 1.4}, "frequency_below_which_heat_is_carried_in_100_nm_grains_cm-1": {"50%": 60, "90%": 169}, "percent_of_heat_by_the_lowest_three_branches_in_100_nm_grains": 60, "lattice_thermal_diffusivity_mm2_per_s": 0.98, "isochoric_heat_capacity_MJ_per_m3_K": 2.0, "heat_carriers": {"median_free_path_nm": 11, "median_speed_km_per_s": 2.4, "median_lifetime_ps": 4.3, "percent_of_heat_capacity_that_carries_half_the_heat": 1.3}, "frequency_below_which_heat_is_carried_cm-1": {"50%": 51, "90%": 152}, "percent_of_heat_by_frequency_cm-1": {"0 to 25": 8, "25 to 50": 37, "50 to 75": 22, "75 to 100": 12, "100 to 125": 7, "125 to 150": 5, "150 to 175": 2, "175 to 200": 1, "200 to 225": 1, "225 to 250": 1, "over 250": 5}, "percent_of_heat_by_branch": {"1": 22, "2": 22, "3": 21, "4": 6, "5": 4, "6": 3, "7 to 60": 21}, "modes_that_carry_the_most_heat": [{"branch": 3, "at": "q = (1/9, 0, 0)", "equivalent_wavevectors": 2, "frequency_cm-1": 39, "speed_km_per_s": 5.2, "lifetime_ps": 13, "percent_of_heat": 3.7}, {"branch": 3, "at": "q = (0, 1/7, 0)", "equivalent_wavevectors": 2, "frequency_cm-1": 33, "speed_km_per_s": 4.6, "lifetime_ps": 17, "percent_of_heat": 3.5}, {"branch": 3, "at": "q = (1/9, −1/7, 0)", "equivalent_wavevectors": 2, "frequency_cm-1": 51, "speed_km_per_s": 5.4, "lifetime_ps": 8.4, "percent_of_heat": 2.6}, {"branch": 1, "at": "q = (0, 1/7, 0)", "equivalent_wavevectors": 2, "frequency_cm-1": 18, "speed_km_per_s": 2.7, "lifetime_ps": 22, "percent_of_heat": 1.6}, {"branch": 1, "at": "q = (0, 0, 1/5)", "equivalent_wavevectors": 2, "frequency_cm-1": 18, "speed_km_per_s": 2.4, "lifetime_ps": 22, "percent_of_heat": 1.5}, {"branch": 3, "at": "q = (0, 0, 1/5)", "equivalent_wavevectors": 2, "frequency_cm-1": 35, "speed_km_per_s": 4.0, "lifetime_ps": 7.7, "percent_of_heat": 1.5}, {"branch": 1, "at": "q = (1/9, 0, 0)", "equivalent_wavevectors": 2, "frequency_cm-1": 19, "speed_km_per_s": 2.6, "lifetime_ps": 18, "percent_of_heat": 1.3}, {"branch": 1, "at": "q = (1/9, −1/7, 0)", "equivalent_wavevectors": 2, "frequency_cm-1": 25, "speed_km_per_s": 2.9, "lifetime_ps": 14, "percent_of_heat": 1.2}], "heat_capacity_weighted_anharmonic_linewidth_percent_of_frequency": 2.8, "cubic_forces_at_classical_thermal_displacements_percent_of_harmonic": 12, "four_phonon_percent_of_heat_carrying_phonons_scattering": 9, "tunnelling_percent_of_conductivity": 15}, "structure": {"cell": {"a": 4.872, "b": 7.019, "c": 8.162, "alpha": 93.37, "beta": 94.23, "gamma": 107.41}, "sites": [["Zn", "1a", 0, 0, 0], ["Zn", "1h", 0.5, 0.5, 0.5], ["S", "2i", 0.0259, 0.6528, 0.2732], ["S", "2i", 0.3626, 0.7445, 0.8147], ["O", "2i", 0.0977, 0.8241, 0.1778], ["O", "2i", 0.1425, 0.8444, 0.8191], ["O", "2i", 0.1228, 0.3228, 0.5833], ["O", "2i", 0.2654, 0.5736, 0.3048], ["O", "2i", 0.2092, 0.5135, 0.8567], ["O", "2i", 0.4131, 0.1934, 0.0498], ["O", "2i", 0.4609, 0.7342, 0.6521]], "relaxed_in": "r²SCAN", "starting_structure": "a guess, made by putting other elements into another crystal's structure, and relaxing or resizing it with learned potentials"}, "ground_state": {"method": "r²SCAN", "program": "dft", "energy_above_hull_meV_per_atom": 0, "magnetic_order": "none"}, "notes_on_the_results": {"notes": ["The isotopes' scattering is by Tamura's formula, with each atom's density of modes from our own sum over 16,666 wavevectors, in place of phono3py's widths.", "The four-phonon rates are our own sum of the golden rule. Beside the quartic constants, their amplitude has the cubic ones in second order, which cancel much of the quartic term where stiff bonds swing.", "Resonances, which the three-phonon rates already count, are subtracted from the four-phonon ones, and a rate that then falls below zero is set to zero.", "The direction of the lowest principal value lies 42° from c.", "The conductivity would be 9% higher without four-phonon scattering, and unchanged in the relaxation-time approximation.", "Our own correction for the longest sound waves, which phono3py's mesh samples poorly, gives 12% of the conductivity.", "The grains' walls are taken to scatter every phonon. The conductivity in grains includes 0.29 W/(m K) of tunnelling, which was calculated again with the walls' scattering added to the modes' widths. The values by axis within one grain include tunnelling.", "Tunnelling isn't calculated again for the mean values without four-phonon scattering and with one isotope of each element, but is held at 0.29 W/(m K).", "By the fitted force constants, the lowest optical mode at Γ is 64 cm⁻¹, with 67% of its kinetic energy on O (17% on O2 and 15% on O1) and 33% on S (19% on S2 and 14% on S1); and the lowest mode of the waves that double the cell, at q = (0, 1/2, 1/2), is 37 cm⁻¹, with 42% of its kinetic energy on O, 40% on Zn (24% on Zn2 and 16% on Zn1) and 17% on S. Under 40 cm⁻¹ the fit can be off by tens of cm⁻¹, and can hide a weak instability. A mode can be low because its atoms are heavy, so these shares needn't show which atom is held most loosely.", "A separate calculation of its harmonic spectrum, by frozen waves, found no imaginary mode at its own wavevectors."]}, "run_times": {"this_property": ["Drawing of randomly displaced supercells: 3 s on 4 vCPUs (AMD EPYC).", "r²SCAN single point, 130 runs: from 7 s (80 atoms, 4 k-points) to 21 s (100 atoms, 2×2×2 k-mesh) on 16 vCPUs (AMD EPYC), summing to 25 min.", "r²SCAN single point, 16 runs (60 atoms, 4 k-points): 14 to 18 s each on 4 vCPUs (AMD EPYC), summing to 4.5 min.", "r²SCAN DFPT permittivity and Born charges with their ground state (20 atoms, 40 k-points, further k-points of its own for the field's response): 18 s on 16 vCPUs (AMD EPYC).", "phono3py and our own script, phonon Boltzmann transport with three-phonon scattering and randomly sampled four-phonon processes, after a fit of force constants to given forces (20 atoms, 315 three-phonon q-points): 21 min on 16 vCPUs (AMD EPYC).", "Together these used 13 vCPU-hours."]}}